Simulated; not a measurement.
{"formula": "Ca2Mg3Ga", "space_group": "Cm", "property": "Bader charges", "method": {"name": "r²SCAN, with Bader's analysis of the density", "program": "our DFT code", "known_error": "In our tests on over 100 crystals, our DFT code's and VASP's mean charges of an element differed by 0.01 e in the median, and by about 0.3 e at most, in perchlorates, where our DFT code's match a calculation with all the electrons."}, "notes": ["Sites are numbered by element in the order of the structure's list, and are given only where an element's atoms differ by 0.05 e or more.", "A Bader charge is not an oxidation state: in a salt it's usually smaller, and in an alloy it also counts how the atoms share the space.", "Our own script averages the atoms' charges, and gives any maximum of the density on a bond between two like atoms of a non-metal or metalloid to those atoms.", "Electrons between the atoms, as in an electride, count as an atom's unless the density has a maximum there."], "values": {"mean_charges_e": {"Ca": 1.3, "Mg": 0.06, "Ga": -2.77}, "charges_of_unlike_sites_e": {"Mg1": 0.6, "Mg2": -0.72, "Mg3": 0.29}, "mean_basin_volumes_Å3": {"Ca": 17.3, "Mg": 25.6, "Ga": 50.5}}, "structure": {"cell": {"a": 11.252, "b": 4.773, "c": 7.751, "beta": 128.89}, "sites": [["Ca", "2a", 0, 0, 0], ["Ca", "2a", 0.1211, 0, 0.6242], ["Mg", "2a", 0.3733, 0, 0.1953], ["Mg", "2a", 0.4189, 0, 0.6288], ["Mg", "2a", 0.7268, 0, 0.3773], ["Ga", "2a", 0.7157, 0, 0.001]], "relaxed_in": "r²SCAN", "starting_structure": "a guess, made by putting other elements into another crystal's structure, and relaxing or resizing it with learned potentials"}, "ground_state": {"method": "r²SCAN", "program": "our DFT code", "energy_above_hull_meV_per_atom": 77, "magnetic_order": "none"}, "run_times": {"this_property": ["Our DFT code, r²SCAN single point with Bader charges (6 atoms, 576 k-points): 55 s on 4 vCPUs (Intel Xeon)."]}}